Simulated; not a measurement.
{"formula": "CaP2N4", "space_group": "Cc", "property": "infrared spectrum", "method": {"name": "r²SCAN, from the harmonic vibrations at Γ and the Born charges", "program": "dft", "known_error": "In our tests of r²SCAN on 200 measured infrared and Raman lines of 41 crystals, half of the frequencies were within 1.6% and nine in ten within 7%, soft ones worst, but no intensity was compared with a measurement."}, "notes": ["By symmetry, the optical modes are 19A′ + 20A″, seen in both Raman and infrared spectra.", "Only a few kinds of bond are examined in naming a mode's motion, so it may also stretch others.", "The lines are at their harmonic, transverse frequencies. Stability away from Γ wasn't calculated. Intensities are areas, averaged over directions and for a mole of the formula as it's written. A relative one has the largest as 100. Brackets give the direction of the field that is absorbed. Only the main shares of the kinetic energy are given.", "The remaining notes are on the crystal's structure and ground state.", "The gap in r²SCAN is typically 20 to 30% too narrow, by our tests."], "caution": "The crystal's structure or ground state is in some doubt; see the notes after the results.", "structure": {"cell": {"a": 6.896, "b": 11.502, "c": 5.325, "beta": 129.46}, "sites": [["Ca", "4a", 0, 0.1299, 0], ["P", "4a", 0.0099, 0.4793, 0.1313], ["P", "4a", 0.3095, 0.1853, 0.7864], ["N", "4a", 0.0294, 0.2367, 0.591], ["N", "4a", 0.1848, 0.492, 0.0233], ["N", "4a", 0.2685, 0.0626, 0.9044], ["N", "4a", 0.3978, 0.1561, 0.5649]], "relaxed_in": "r²SCAN", "starting_structure": "a guess, made by putting other elements into another crystal's structure, and relaxing or resizing it with learned potentials"}, "values": {"infrared_active_lines": 39, "strongest_line_cm-1": 1071, "its_intensity_km_per_mol": 1745, "total_intensity_km_per_mol": 9356, "highest_polar_longitudinal_frequency_cm-1": 1246, "lines": [{"frequency_cm-1": 119, "symmetry": "A″ (∥ b)", "relative_intensity": 7, "raman_active": true, "kinetic_energy": "Ca 80%"}, {"frequency_cm-1": 133, "symmetry": "A′ (⊥ b)", "relative_intensity": 3, "raman_active": true, "kinetic_energy": "N 58%, Ca 27%, P 15%"}, {"frequency_cm-1": 159, "symmetry": "A′ (⊥ b)", "relative_intensity": 1, "raman_active": true, "kinetic_energy": "Ca 68%, N 22%"}, {"frequency_cm-1": 194, "symmetry": "A″ (∥ b)", "relative_intensity": 2, "raman_active": true, "kinetic_energy": "Ca 78%, N 15%"}, {"frequency_cm-1": 215, "symmetry": "A′ (⊥ b)", "relative_intensity": 6, "raman_active": true, "kinetic_energy": "Ca 70%, N 15%"}, {"frequency_cm-1": 222, "symmetry": "A″ (∥ b)", "relative_intensity": 0, "raman_active": true, "kinetic_energy": "Ca 53%, N 33%"}, {"frequency_cm-1": 246, "symmetry": "A′ (⊥ b)", "relative_intensity": 5, "raman_active": true, "kinetic_energy": "Ca 48%, N 34%, P 18%"}, {"frequency_cm-1": 259, "symmetry": "A″ (∥ b)", "relative_intensity": 0, "raman_active": true, "kinetic_energy": "Ca 50%, N 43%"}, {"frequency_cm-1": 285, "symmetry": "A′ (⊥ b)", "relative_intensity": 4, "raman_active": true, "kinetic_energy": "N 47%, P 32%, Ca 21%"}, {"frequency_cm-1": 328, "symmetry": "A″ (∥ b)", "relative_intensity": 0, "raman_active": true, "kinetic_energy": "N 87%"}, {"frequency_cm-1": 358, "symmetry": "A″ (∥ b)", "relative_intensity": 0, "raman_active": true, "kinetic_energy": "N 62%, P 31%"}, {"frequency_cm-1": 370, "symmetry": "A′ (⊥ b)", "relative_intensity": 5, "raman_active": true, "kinetic_energy": "N 79%, P 18%"}, {"frequency_cm-1": 394, "symmetry": "A′ (⊥ b)", "relative_intensity": 6, "raman_active": true, "kinetic_energy": "N 71%, P 27%"}, {"frequency_cm-1": 398, "symmetry": "A′ (⊥ b)", "relative_intensity": 11, "raman_active": true, "kinetic_energy": "N 61%, P 34%"}, {"frequency_cm-1": 409, "symmetry": "A″ (∥ b)", "relative_intensity": 4, "raman_active": true, "kinetic_energy": "N 74%, P 25%"}, {"frequency_cm-1": 447, "symmetry": "A″ (∥ b)", "relative_intensity": 3, "raman_active": true, "kinetic_energy": "P 50%, N 48%"}, {"frequency_cm-1": 466, "symmetry": "A′ (⊥ b)", "relative_intensity": 8, "raman_active": true, "kinetic_energy": "P 60%, N 39%"}, {"frequency_cm-1": 470, "symmetry": "A″ (∥ b)", "relative_intensity": 18, "raman_active": true, "kinetic_energy": "P 51%, N 49%"}, {"frequency_cm-1": 506, "symmetry": "A′ (⊥ b)", "relative_intensity": 8, "raman_active": true, "kinetic_energy": "N 77%, P 20%"}, {"frequency_cm-1": 514, "symmetry": "A′ (⊥ b)", "relative_intensity": 12, "raman_active": true, "kinetic_energy": "N 63%, P 37%"}, {"frequency_cm-1": 522, "symmetry": "A″ (∥ b)", "relative_intensity": 0, "raman_active": true, "kinetic_energy": "N 86%"}, {"frequency_cm-1": 566, "symmetry": "A″ (∥ b)", "relative_intensity": 4, "raman_active": true, "kinetic_energy": "N 78%, P 22%"}, {"frequency_cm-1": 658, "symmetry": "A′ (⊥ b)", "relative_intensity": 10, "raman_active": true, "kinetic_energy": "N 58%, P 42%"}, {"frequency_cm-1": 672, "symmetry": "A″ (∥ b)", "relative_intensity": 0, "raman_active": true, "kinetic_energy": "P 54%, N 46%"}, {"frequency_cm-1": 751, "symmetry": "A″ (∥ b)", "relative_intensity": 12, "raman_active": true, "kinetic_energy": "N 54%, P 46%", "motion": "stretches P–N"}, {"frequency_cm-1": 770, "symmetry": "A′ (⊥ b)", "relative_intensity": 5, "raman_active": true, "kinetic_energy": "N 87%", "motion": "stretches P–N"}, {"frequency_cm-1": 771, "symmetry": "A″ (∥ b)", "relative_intensity": 12, "raman_active": true, "kinetic_energy": "P 64%, N 36%", "motion": "stretches P–N"}, {"frequency_cm-1": 819, "symmetry": "A″ (∥ b)", "relative_intensity": 27, "raman_active": true, "kinetic_energy": "N 68%, P 32%", "motion": "stretches P–N"}, {"frequency_cm-1": 819, "symmetry": "A′ (⊥ b)", "relative_intensity": 62, "raman_active": true, "kinetic_energy": "N 56%, P 44%", "motion": "stretches P–N"}, {"frequency_cm-1": 852, "symmetry": "A″ (∥ b)", "relative_intensity": 0, "raman_active": true, "kinetic_energy": "P 57%, N 43%", "motion": "stretches P–N"}, {"frequency_cm-1": 880, "symmetry": "A″ (∥ b)", "relative_intensity": 30, "raman_active": true, "kinetic_energy": "N 71%, P 29%", "motion": "stretches P–N"}, {"frequency_cm-1": 901, "symmetry": "A′ (⊥ b)", "relative_intensity": 15, "raman_active": true, "kinetic_energy": "N 65%, P 35%", "motion": "stretches P–N"}, {"frequency_cm-1": 906, "symmetry": "A′ (⊥ b)", "relative_intensity": 66, "raman_active": true, "kinetic_energy": "N 69%, P 31%", "motion": "stretches P–N"}, {"frequency_cm-1": 918, "symmetry": "A′ (⊥ b)", "relative_intensity": 19, "raman_active": true, "kinetic_energy": "N 64%, P 36%", "motion": "stretches P–N"}, {"frequency_cm-1": 1012, "symmetry": "A″ (∥ b)", "relative_intensity": 5, "raman_active": true, "kinetic_energy": "N 84%, P 15%", "motion": "stretches P–N"}, {"frequency_cm-1": 1049, "symmetry": "A″ (∥ b)", "relative_intensity": 51, "raman_active": true, "kinetic_energy": "N 87%", "motion": "stretches P–N"}, {"frequency_cm-1": 1071, "symmetry": "A′ (⊥ b)", "relative_intensity": 100, "raman_active": true, "kinetic_energy": "N 80%, P 20%", "motion": "stretches P–N"}, {"frequency_cm-1": 1137, "symmetry": "A′ (⊥ b)", "relative_intensity": 8, "raman_active": true, "kinetic_energy": "N 85%, P 15%", "motion": "stretches P–N"}, {"frequency_cm-1": 1232, "symmetry": "A″ (∥ b)", "relative_intensity": 5, "raman_active": true, "kinetic_energy": "N 91%", "motion": "stretches P–N"}]}, "ground_state": {"method": "r²SCAN", "program": "dft", "energy_above_hull_meV_per_atom": 77, "magnetic_order": "none"}, "notes_on_the_results": {"notes": ["The Born charges, as means over directions and each element's atoms, are 2.54 for Ca, 3.75 for P and −2.51 for N. A line's dipole needn't follow from the mean Born charges, since their principal values run from 2.45 to 4.81 for P and from −4.79 to −1.51 for N.", "The remaining notes are on the crystal's structure and ground state.", "The crystal lies 77 meV per atom above another structure of this formula, one from our own calculations in space group Ama2."]}, "run_times": {"this_property": ["r²SCAN DFPT Γ-point phonons, permittivity and Born charges with their ground state (14 atoms, 60 k-points, further k-points of its own for the field's response): 24 s on 16 vCPUs (AMD EPYC)."]}}